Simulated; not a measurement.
{"reaction": "Sn(CH3)4 + CH3 → Sn(CH2)(CH3)3 + CH4", "what": "Abstraction in the gas: CH3 takes H from C.", "about": "One reaction of two uncharged molecules in the gas. The first is a precursor for atomic layer or chemical vapour deposition, a fragment of one or the product of its earlier exchanges, and the other a co-reactant, etchant, by-product or radical that it may meet. Such reactions run where doses overlap, and are only analogues of those on a surface. The reaction was listed by rule, so the same pair may react faster in another way, and its molecules may never have been made. Each is taken as a monomer, though some, such as BH3 and many of Al's, dimerise. Formulas show which atoms are joined, and no multiple bonds.", "method": {"program": "PySCF 2.15.1, in Gaussian basis sets with density fitting. Elements beyond Kr have scalar-relativistic core potentials, and lighter ones no relativity.", "search": "The learned potential OrbMol-v2 searched each molecule's shapes, conformers and spins. It sought the path from random guesses with the bonds half made, and by drawing the free molecules together, and followed each saddle down on both sides. Isomers of one complex are taken to interconvert freely.", "structures": "The lowest few forms of each molecule and the lowest path's saddles were relaxed in ωB97X-D3(BJ), in def2-TZVP with def2-SVP on C and H. So were that path's intermediates, and the reactants' complex and the deepest one where the potential binds them by over 34 kJ/mol, in one whole spin. That functional also gave the harmonic vibrations (by finite differences), the dipoles, the Mayer bond orders and the Hirshfeld charges, whose free atoms are spherical, spin-restricted Hartree–Fock ones.", "energies": "Single points on those structures in def2-TZVPD, with no counterpoise correction. ωB97M-V is the main method, and each molecule has the spin that is lowest in it. Open shells are unrestricted, and so is a singlet saddle, pair's complex or molecule with a partly filled d shell, where ωB97X-D3(BJ) finds that lower. Those states were tested for stability only in that functional, from which the others start. The d⁰ molecules of Cr, Ru and Os were tested too, unless a doubt says otherwise, but are taken as open shells only where all four functionals prefer that by 8 kJ/mol or more, since exact exchange favours it. Other singlet molecules are restricted and untested. r²SCAN has no exact exchange, and usually puts barriers too low. Spin–orbit coupling is left out, but for the levels of free O, OH and halogen atoms, which are from separate first-order PBE0 runs in our DFT code.", "CCSD(T)": "On restricted Hartree–Fock orbitals with a frozen core, in def2-TZVPP, plus MP2's change on going to def2-QZVPP. It isn't extrapolated to a complete basis. Transition metals' outer s and p shells, and the d shells of Ga to Br and In to I, are correlated in these valence bases with no counterpoise correction, which overbinds their saddles and complexes (by up to 26 kJ/mol, or 39%, in a few tests in MP2).", "thermal_terms": "Ideal gases at 1 bar, of rigid rotors with unscaled harmonic vibrations, each in one conformer. The entropy of modes under about 100 cm⁻¹ is damped by Grimme's formula. All the methods share these terms.", "rates": "Transition-state theory from the free reactants over each saddle, with Eckart's tunnelling. That is in series with their meeting, as hard spheres 5 Å across, and with the products' parting, by detailed balance with such a meeting (or for a single product, with its falling apart at kT/h). They're forward rates, in the limit of high pressure, with any complex in a steady state. An error of 10 kJ/mol changes one eightfold at 300 °C. The shared entropies' error can be tenfold too, and isn't in the spread."}, "known_errors": ["Against measurements on small molecules, ωB97M-V missed three of our five marks. Its reaction enthalpies are off by 7 kJ/mol on average (8%) in 27 cases with no transition metal, which passed, and by 20 (24%) in 14 with one, which missed. Its 16 rates of abstraction are off threefold on average, which passed. Its 12 other rates are off twentyfold, and their changes between like cases by 106%, which missed. The worst are its only two of transition metals: Ti(NMe2)4 with NH3 is ten million times too slow, for no known reason, and Fe(CO)4 with H2, which changes spin, 20,000 times too fast. Its 20 activation energies are off by 7 kJ/mol (42%), which missed. In that order CCSD(T), which lacks that Ti case, is off by 6%, 16%, elevenfold, eightfold and 21%. Four more cases have no calculated rate. Nearly all the rates are of silanes and germanes, and none is of Mo, W, Ru, Rh or Ir, nor of an exchange between centres, a silylation, an addition to an oxo or a transfer of O.", "In 47 random cases with a rate, most of them small, a separate search from other random starts gave one over ten times higher in 1 (2%), by 300,000 times, and over ten times lower in 2.", "DFT refines only the potential's lowest saddle for a stage, unless that fails. "], "molecules": {"Sn(CH3)4": {"spin": "singlet", "reacting_bonds": ["C–H 1.10 Å, order 0.95"], "charges_e": ["Sn +0.52", "C -0.26"], "dipole_D": 0.0, "symmetry_number": 12}, "CH3": {"spin": "doublet", "dipole_D": 0.0, "symmetry_number": 6}, "Sn(CH2)(CH3)3": {"spin": "doublet", "charges_e": ["Sn +0.51"], "dipole_D": 0.2, "symmetry_number": 1}, "CH4": {"spin": "singlet", "reacting_bonds": ["C–H 1.10 Å, order 1.00"], "dipole_D": 0.0, "symmetry_number": 12}}, "reaction_enthalpy_at_298_K_kJ_mol": {"ωB97M-V": -9.0, "PW6B95-D3(BJ)": -11.9, "PBE0-D3(BJ)": -9.9, "r²SCAN-D4": -9.9, "CCSD(T)": -8.7, "range": "3.2 kJ/mol, 32% of their mean size", "signs": "agree"}, "of_which_zero_point_kJ_mol": 3.4, "reaction_entropy_at_298_K_J_mol_K": 25.2, "ωB97M-V_reaction_free_energy_at_1_bar_kJ_mol": {"100 °C": -18.2, "200 °C": -20.4, "300 °C": -22.5, "400 °C": -24.5}, "paths": [{"whole_spin": "doublet", "tries": 208, "path": "The lowest found. A lower one may exist.", "stages": [{"saddle_between": "the reactants' complex and the products' complex, by descents on the potential, whose saddle is like this one", "imaginary_mode_cm-1": "1844i", "enthalpy_over_the_free_reactants_at_298_K_kJ_mol": {"ωB97M-V": 53.9, "PW6B95-D3(BJ)": 43.7, "PBE0-D3(BJ)": 38.7, "r²SCAN-D4": 39.7, "CCSD(T)": 53.8, "range": "15.2 kJ/mol, 33% of their mean size", "signs": "agree"}, "of_which_zero_point_kJ_mol": -2.6, "entropy_at_298_K_J_mol_K": -104.9, "parting": ["C–H 1.32 Å, order 0.53"], "forming": ["C–H 1.37 Å, order 0.52"], "charge_on_the_first_reactants_atoms_e": 0.01, "spin_on_them": 0.5, "structure_Å": "Sn 0.00 0.00 0.00; C -0.27 1.90 -0.94; H -0.68 1.77 -1.96; H 0.69 2.43 -1.03; H -0.96 2.52 -0.36; C -1.88 -1.00 0.15; H -1.77 -1.96 0.67; H -2.31 -1.18 -0.85; H -2.59 -0.38 0.72; C 0.72 0.34 1.97; H 0.88 -0.56 2.58; H 1.58 1.02 2.06; H -0.26 0.97 2.58; C 1.36 -1.19 -1.14; H 0.96 -1.35 -2.16; H 2.33 -0.69 -1.23; H 1.51 -2.17 -0.67; C -1.29 1.63 3.20; H -2.04 0.86 3.40; H -1.62 2.39 2.48; H -0.85 2.07 4.11"}]}], "rates": {"°C": [100, 200, 300, 400], "log10_rate_constant_cm3_per_molecule_and_s": {"ωB97M-V": [-18.4, -17.2, -16.3, -15.6], "PW6B95-D3(BJ)": [-17.0, -16.1, -15.4, -14.8], "PBE0-D3(BJ)": [-16.4, -15.5, -14.9, -14.4], "r²SCAN-D4": [-16.5, -15.6, -15.0, -14.5], "CCSD(T)": [-18.4, -17.2, -16.3, -15.6], "range": [2.0, 1.7, 1.4, 1.2]}, "ωB97M-V_log10_chance_per_collision": [-9.1, -8.0, -7.2, -6.5], "ωB97M-V_limited_at_300_°C_by": "a saddle", "ωB97M-V_tunnelling_factor_at_the_highest_saddle": [14.0, 4.6, 2.7, 2.0]}, "run_times": ["search over shapes, conformers and spins, with the learned potential OrbMol-v2, 4 runs (4 to 17 atoms): 9 to 54 s each on 4 vCPUs (AMD EPYC, Intel Xeon).", "ωB97X-D3(BJ) relaxations and vibrations, and single points in four functionals, in PySCF, 2 runs (16 to 17 atoms): 384 to 560 s each on 8 vCPUs (AMD EPYC).", "ωB97X-D3(BJ) relaxations and vibrations, and single points in four functionals, in PySCF, 2 runs (4 to 5 atoms): 15 to 17 s each on 4 vCPUs (AMD EPYC).", "search for a reaction's path, with the learned potential OrbMol-v2, 2 runs (21 atoms): 246 to 401 s each on 16 vCPUs (AMD EPYC, Intel Xeon).", "ωB97X-D3(BJ) saddle search and vibrations, and single points in four functionals, in PySCF (21 atoms): 1,367 s on 8 vCPUs (AMD EPYC).", "CCSD(T) in a triple-zeta basis, and MP2 in that and a quadruple-zeta one, in PySCF, 2 runs (16 to 21 atoms): 10,534 to 17,483 s each on 32 vCPUs (Intel Xeon).", "CCSD(T) in a triple-zeta basis, and MP2 in that and a quadruple-zeta one, in PySCF (17 atoms): 1,463 s on 16 vCPUs (AMD EPYC).", "CCSD(T) in a triple-zeta basis, and MP2 in that and a quadruple-zeta one, in PySCF, 2 runs (4 to 5 atoms): 7 to 11 s each on 4 vCPUs (AMD EPYC)."]}